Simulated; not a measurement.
{"property": "segregation of a dopant, solute or vacancy to a planar fault", "host": "Ru", "host_structure": "hcp", "fault": "top of the slip by 1/3[1 -1 0 0] on (0 0 0 1)", "guest": "Ni on a site of Ru", "series": ["Guests on sites of Ru at the top of the slip by 1/3[1 -1 0 0] on (0 0 0 1) in hcp Ru"], "definition": "A segregation energy is that of the cell with the guest at a site, less that with it at the reference, 9.7 Å from the fault's middle. A negative one means that the fault binds the guest. The crystal has slipped by 0.56 of the vector, where its energy is highest, so a negative one lowers the barrier to slip.", "method": "r²SCAN, with plane waves and PAW, in a fixed periodic cell of 120 sites, in which the faults lie 21 Å apart and the guest 9.4 Å from its images. The learned potential PET-MAD, which knows no charge, relaxed 15 starts, with the guest or its neighbours pushed off each site. r²SCAN relaxed every atom, from each ideal site, keeping each start's symmetry, with each atomic plane's centre held sideways. The plane waves faded out smoothly about a cutoff of 480 eV, with Gaussian smearing of 0.2 eV, and energies are taken to zero width. It was relaxed on 4×4×1 k-points, and its energy is on 7×7×2. The DFT code's search for lower electronic states ran on each final structure, on the coarser mesh, and included magnetic ones. PBEsol and RPBE repeated the main sites as single points on r²SCAN's structures, at 360 and 360 eV. The structures were scaled by 0.996 for PBEsol and 1.011 for RPBE, which brings the pure host to that functional's own volume. There is no spin–orbit coupling, and no vibration or temperature. Neighbours are listed out to 3.22 Å, or to 1.22 times the nearest one's distance if that is more.", "known_errors": "These segregation energies haven't been checked against measurements. Wider or longer cells, or denser k-meshes, moved the energies of ten substitutional solutes in nonmagnetic elemental metals by 0.005 eV (5%) on average, and at most by 0.02. Larger cells weren't tried in compounds. A search with three times the starts and no symmetry changed one of 13 cases drawn at random, none of them an interstitial, by over 0.01 eV. That was Ni in TiN, by 0.06, which can leave its site in several directions. A metal's expansion is an estimate, corrected by the finer mesh's stress and a guessed stiffness, and can differ by 0.05 Å from its relaxed structure's.", "doubts": ["Some of these results are doubtful; see the notes after them."], "segregation_energy_on_the_site_nearest_the_fault's_middle_eV": {"r2SCAN": -0.351, "PBEsol": -0.343, "RPBE": -0.325}, "agreement": "The methods agree on the sign. They span 0.026, or 8% of their mean size.", "sites": [{"height_ang": -1.15, "segregation_energy_eV": {"r2SCAN": -0.351, "PBEsol": -0.343, "RPBE": -0.325}, "r2SCAN": {"without_the_guest": {"neighbours_ang": "3 Ru at 2.618, 2 Ru at 2.673, 6 Ru at 2.704, 1 Ru at 3.219", "bader_charge_e": -0.02}, "neighbours_ang": "2 Ru at 2.593, 3 Ru at 2.625, 2 Ru at 2.680, 4 Ru at 2.719, 1 Ru at 3.212", "move_off_the_site_ang": 0.02, "bader_charge_e": 0.01, "segregation_on_the_coarser_mesh_eV": -0.301}}, {"height_ang": -3.25, "segregation_energy_eV": {"r2SCAN": 0.031, "PBEsol": 0.034, "RPBE": 0.035}, "r2SCAN": {"without_the_guest": {"neighbours_ang": "3 Ru at 2.618, 3 Ru at 2.633, 6 Ru at 2.704", "bader_charge_e": 0.02}, "neighbours_ang": "1 Ru at 2.589, 4 Ru at 2.618, 1 Ru at 2.634, 2 Ru at 2.679, 2 Ru at 2.689, 2 Ru at 2.705", "move_off_the_site_ang": 0.02, "bader_charge_e": 0.03, "segregation_on_the_coarser_mesh_eV": 0.06}}, {"height_ang": -5.37, "segregation_energy_eV": {"r2SCAN": 0.003}, "r2SCAN": {"without_the_guest": {"neighbours_ang": "3 Ru at 2.633, 3 Ru at 2.654, 6 Ru at 2.704", "bader_charge_e": 0.0}, "neighbours_ang": "2 Ru at 2.620, 1 Ru at 2.626, 3 Ru at 2.637, 2 Ru at 2.693, 4 Ru at 2.699", "move_off_the_site_ang": 0.01, "bader_charge_e": 0.01, "segregation_on_the_coarser_mesh_eV": 0.033}}, {"height_ang": -7.52, "segregation_energy_eV": {"r2SCAN": -0.058}, "r2SCAN": {"without_the_guest": {"neighbours_ang": "3 Ru at 2.643, 3 Ru at 2.654, 6 Ru at 2.704", "bader_charge_e": -0.01}, "neighbours_ang": "3 Ru at 2.635, 3 Ru at 2.643, 6 Ru at 2.697", "move_off_the_site_ang": 0.0, "bader_charge_e": 0.02, "segregation_on_the_coarser_mesh_eV": -0.047}}, {"height_ang": 9.65, "role": "the reference", "stands_at_eV": 0.0, "r2SCAN": {"without_the_guest": {"neighbours_ang": "3 Ru at 2.636, 3 Ru at 2.643, 6 Ru at 2.704", "bader_charge_e": 0.0}, "neighbours_ang": "4 Ru at 2.630, 2 Ru at 2.633, 6 Ru at 2.694", "move_off_the_site_ang": 0.0, "bader_charge_e": 0.02}}], "change_in_the_fault's_energy_for_each_percent_of_those_sites_mJ_per_m2": {"about": "It's an estimate for dilute guests spread at random, with no segregation. One part sums the energies on the 6 atomic planes of Ru nearest the fault, and is uncertain by about 8.8, from the reference alone. The other is from the fault's own stress, as each per cent changes the lattice by −0.06%, taken as alike along all axes.", "r2SCAN": -16.6, "its_parts": {"from_the_sites": -16.0, "from_the_lattice": -0.5}}, "relaxation_volume_at_the_reference_from_the_cell's_pressure_r2SCAN_ang3": -2.4, "clean_fault_r2SCAN": {"energy_mJ_per_m2": 1026, "expansion_along_the_normal_ang": 0.11, "volume_for_each_site_ang3": 13.57}, "perfect_crystal_r2SCAN": {"space_group": "P6_3/mmc (194)", "unstrained_cell_to_which_the_indices_refer": {"a_ang": 2.704, "b_ang": 2.704, "c_ang": 4.263, "alpha": 90.0, "beta": 90.0, "gamma": 120.0}, "bulk_modulus_at_fixed_shape_and_sites_GPa": 338}, "structures_r2SCAN": {"about": "The atoms are those nearest the guest, in Å from it, with z along the fault's normal.", "cell_ang": [[8.113, -4.684, 0.0], [0.0, 9.368, 0.0], [0.0, 0.874, 21.427]], "at_a_height_of_-1.15_ang": ["Ni 0.000 0.000 0.000", "Ru -1.341 -0.753 -2.088", "Ru 1.341 -0.753 -2.088", "Ru 0.000 1.567 -2.102", "Ru -1.323 0.116 2.266", "Ru 1.323 0.116 2.266", "Ru -1.355 -2.313 0.020", "Ru 1.355 -2.313 0.020", "Ru 2.717 0.019 0.004", "Ru -2.717 0.019 0.004", "Ru 1.348 2.362 0.016", "Ru -1.348 2.362 0.016", "Ru 0.000 -2.244 2.298", "Ru 0.000 2.454 2.303", "Ru 0.000 -3.099 -2.090", "Ru 2.697 1.576 -2.092", "Ru -2.697 1.576 -2.092", "Ru -2.709 -2.226 2.312", "Ru 2.709 -2.226 2.312", "Ru 0.000 0.019 -4.212", "Ru 2.702 2.448 2.305", "Ru -2.702 2.448 2.305", "Ru 0.000 0.892 4.400", "Ru -2.703 -3.105 -2.098", "Ru 2.703 -3.105 -2.098", "Ru -1.351 3.921 -2.096", "Ru 0.000 -4.664 0.007", "Ru -4.056 2.357 0.006", "Ru -1.349 -1.445 4.403", "Ru 1.349 -1.445 4.403"], "at_the_reference": ["Ni 0.000 0.000 0.000", "Ru 0.000 -1.542 2.129", "Ru 1.336 0.772 2.129", "Ru -1.336 0.772 2.129", "Ru 0.000 -1.544 -2.132", "Ru 1.338 0.773 -2.133", "Ru -1.338 0.773 -2.133", "Ru -1.347 -2.332 0.004", "Ru 1.347 -2.332 0.004", "Ru 1.346 2.334 0.002", "Ru 2.694 0.001 0.003", "Ru -2.694 0.001 0.003", "Ru -1.346 2.334 0.002", "Ru -2.702 -1.559 2.121", "Ru 2.702 -1.559 2.121", "Ru 0.000 3.120 2.121", "Ru -2.703 -1.559 -2.124", "Ru 2.703 -1.559 -2.124", "Ru 0.000 3.122 -2.125", "Ru 0.000 0.000 4.254", "Ru 0.000 0.000 -4.271", "Ru 2.705 3.125 2.123", "Ru -1.353 -3.904 -2.126", "Ru 1.353 -3.904 -2.126", "Ru 1.353 -3.905 2.123", "Ru -2.705 3.125 2.123", "Ru -2.705 3.125 -2.126", "Ru 0.000 -4.683 0.003", "Ru -4.056 2.343 0.003"]}, "notes_on_the_results": {"doubts": ["The two farthest sites differ by 0.058 eV, or 17% of the largest energy near the fault, so the reference is that uncertain."]}, "run_times": ["r²SCAN relaxation of the perfect crystal, in the DFT code (2 atoms): 19 s on 8 vCPUs (AMD EPYC).", "r²SCAN single points of the perfect crystal, in the DFT code (10 atoms): 38 s on 8 vCPUs (AMD EPYC).", "r²SCAN relaxations and single points along a slip, in the DFT code, 2 runs (10 atoms): 110 to 1,107 s each on 16 vCPUs (AMD EPYC).", "a search of a guest's sites and forms on the learned potential PET-MAD (120 atoms): 65 s on 16 vCPUs (AMD EPYC).", "r²SCAN runs of the wide cell without a guest, in the DFT code, 2 runs (120 atoms): 162 to 1,197 s each on 16 vCPUs (AMD EPYC).", "r²SCAN relaxation and single point of a guest at one site, in the DFT code, 5 runs (120 atoms): 2,600 to 2,984 s each on 16 vCPUs (AMD EPYC, Intel Xeon).", "PBEsol search for the perfect crystal's volume, in the DFT code (2 atoms): 7 s on 8 vCPUs (AMD EPYC).", "PBEsol single points on r²SCAN's structures, in the DFT code, 3 runs (120 atoms): 882 to 1,108 s each on 16 vCPUs (AMD EPYC).", "RPBE search for the perfect crystal's volume, in the DFT code (2 atoms): 9 s on 8 vCPUs (AMD EPYC).", "RPBE single points on r²SCAN's structures, in the DFT code, 3 runs (120 atoms): 954 to 982 s each on 16 vCPUs (AMD EPYC)."]}